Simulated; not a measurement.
{"material": "Fddd TiGe₂(111) on R-3m TlBiS₂(10-14)", "family": "metals on semiconductors and insulators", "design": {"substrate": "TlBiS2", "film": "TiGe2", "fit": 1}, "method": "One abrupt interface between two stoichiometric slabs in vacuum, at 0 K, with the film strained to the substrate. Indices are on the axes of each space group's standard setting. Each crystal was relaxed beforehand in r²SCAN+rVV10 in VASP. The learned potential PET-MAD ranked its faces and endings, and with D3 chose the arrangement, and but for magnetic metals and some other magnets set the film's thinning and inner displacements and each slab's far face, which DFT holds as they are. r²SCAN+rVV10 in our DFT code (PAW, 480 eV, dipole correction) relaxed up to 6 Å on each side of the interface, and the same atoms of each slab alone, for up to three pairs of endings. The values are those of the pair with the highest work of separation less the cost of its two cuts, which is the potential's. Band edges are those of the unstrained bulk crystals in HSE06, plus any spin–orbit shift, lined up by the atoms' potentials in each slab's middle, and followed to the interface along any field there. The spin–orbit shifts of TlBiS₂ are HSE06's own, on that build. They're how far the whole zone's edges move, against the mean potential, when the coupling is turned on.", "check_against_measurements": {"summary": "The barriers were compared with published measurements on 249 pairs, whatever face was measured and with a pair's two barriers related by its measured gap, and were 0.45 eV off for electrons and 0.53 for holes (root mean square), with the largest misses on wide gaps. Their differences between two substrates under one metal beat predicting none, though for electrons only narrowly without the gaps of over 5 eV, but those between two metals on one substrate didn't: they were 0.44 eV off against 0.38, though 70% of those measured at 0.2 eV or more had the right sign. The works were compared with those of 62 pairs, mostly from liquid drops on ceramics or glass and then raised by 28% (the median by which the solid metals' calculated surface energies exceed their liquids' measured surface tensions), and were 0.76 J/m² too high on average, most of all on nitrides, SiC and diamond, and their differences were worse than predicting none (1.04 against 0.54 J/m²). The dipole is unchecked. Where two metals' barriers were calculated to differ by 0.65 eV or more, the measured difference was typically a third of that, so a ranking of metals is the calculation's, and may not hold in real contacts. The 25 electron barriers that were calculated at 0.6 eV or less, with 1.5 eV or more for holes, were 0.5 eV too low on average. About a fifth of the library was added after this comparison: most of its magnets, ordered alloys and semimetals, every crystal of over 24 atoms, and those with Pr, Nd or a noble gas. Eleven electron barriers with those metals, seven of them Cr's, were then 0.77 eV off, or 0.43 without Cr on BN, which was 2.2 eV too low. Three more were stopped unfinished.", "properties": {"electron barrier": {"bar": "missed, with an error in a change of substrate of 0.63 eV, against a bar of 0.40 and 1.31 for predicting no change", "least_change_taken_as_resolved": "0.65 eV"}, "hole barrier": {"bar": "missed, with an error in a change of substrate of 0.80 eV, against a bar of 0.40 and 1.71 for predicting no change", "least_change_taken_as_resolved": "0.8 eV"}}, "failed": {"a barrier's change between two metals on one substrate": "an error of 0.44 eV, against a bar of 0.40 and 0.38 for predicting no change", "work of separation": "an error in a change of 1.04 J/m², against a bar of 0.45 and 0.54 for predicting no change"}}, "known_limit": "Against measurements of liquid metals on crystals with a gap, this method's works of separation did worse than predicting no change. They are those of ideal, clean faces, and can be many times the measured ones, above all on diamond, SiC and nitrides. Our DFT code often warns that a k-mesh, which is shifted off Γ, lacks the crystal's symmetry. For 107 bulk crystals with that warning, the HSE06 gaps were within 0.1 eV of VASP's. Its effect on the slabs is untested.", "warnings": ["Nothing tests how far the two crystals would react in time, or whether this interface could be grown. Other faces, endings or oxygen contents can give very different values."], "caution": "Some of these results are doubtful; see the notes after them.", "substrate": {"formula": "TlBiS2", "space_group": "R-3m", "lattice_lengths_A": [4.101, 4.101, 22.053], "face": "(10-14)", "cells_in_the_ending": 1, "outer_planes_before_relaxing": "TlBiS₂, TlBiS₂ at 3.1 Å", "on_the_relaxed_bare_face": "each element's outermost atom lies at a depth of 0.0 Å for Tl, 0.1 Å for S and 0.2 Å for Bi", "hse06_gap_eV": 0.23, "r2scan_rvv10_gap_without_spin_orbit_coupling_eV": 0.58, "spin_orbit_coupling_included": true, "bare_ionisation_energy_eV": 4.53, "bare_electron_affinity_eV": 4.29}, "film": {"formula": "TiGe2", "space_group": "Fddd", "lattice_lengths_A": [5.016, 8.589, 8.74], "face": "(111)", "cells_in_the_ending": 1, "outer_planes_before_relaxing": "Ge, Ge at 1.0 Å, Ti at 1.3 Å, Ti at 2.3 Å", "on_the_relaxed_bare_face": "each element's outermost atom lies at a depth of 0.0 Å for Ge and 1.1 Å for Ti", "note": "The lattice lengths are the unstrained crystal's, and the bare levels the strained film's.", "bare_work_function_eV": 4.45}, "fit": "3 cells of TiGe₂(111) on 2 of TlBiS₂(10-14), with [2-1-1] along [1-210], in 71.7 Å² and 118 atoms; the film is strained by +3.6% and −4.9% in the plane and +1.3% along its normal", "values": {"electron_barrier_eV": null, "hole_barrier_eV": null, "work_of_separation_J_per_m2": 0.68, "shortest_distance_across_A": 2.4, "interface_dipole_eV": null}, "standard_errors": {"electron_barrier_eV": null, "hole_barrier_eV": null, "interface_dipole_eV": null}, "definitions": {"electron_barrier_eV": "The substrate's conduction edge less the Fermi level.", "hole_barrier_eV": "The Fermi level less the substrate's valence edge.", "work_of_separation_J_per_m2": "The energy to part the interface into two relaxed slabs, with the film still strained.", "shortest_distance_across_A": "The shortest distance between an atom of the substrate and one of the film.", "interface_dipole_eV": "How far joining raises the film's levels against the substrate's, from where a common vacuum level puts them.", "standard_errors": "Rough allowances for tied endings, a field in a slab, charge in r²SCAN's bands or a semimetal's gap on the k-mesh. They aren't statistical, and leave out the method's own error."}, "search": ["the learned potential PET-MAD, with D3's dispersion, relaxed 32 placings, and has a work of separation of 0.68 J/m² for this one", "TlBiS₂ ends, before relaxing and in one cell of its face, in TlBiS₂, TlBiS₂ at 3.1 Å", "TiGe₂ ends, before relaxing and in one cell of its face, in Ge, Ge at 1.0 Å, Ti at 1.3 Å, Ti at 2.3 Å"], "other_endings": [], "bonding": "shortest distance across 2.40 Å (Ge–S, the film's atom first); contacts within 1.17 times their covalent radii and 0.7 Å of both atoms' shortest: Ge–S 2.8 per nm² at 2.40–2.45 Å, Ti–Bi 1.4 per nm² at 3.32 Å", "structure": {"cell_A": [[-8.201, 0.0, 0.0], [-4.101, -8.744, 0.0], [0.0, 0.0, 48.0]], "symbols": "S Tl Bi S S Tl Bi S S Tl Bi S S Tl Bi S S Tl Bi S S Tl Bi S S Tl Bi S S Tl Bi S S Tl Bi S S Tl Bi S S Tl Bi S S Tl Bi S S Tl Bi S S Tl Bi S S Tl Bi S S Tl Bi S Ge Ge Ti Ti Ge Ge Ge Ge Ti Ti Ge Ge Ge Ge Ti Ti Ge Ge Ge Ge Ti Ti Ge Ge Ge Ge Ti Ti Ge Ge Ge Ge Ti Ti Ge Ge Ge Ge Ti Ti Ge Ge Ge Ge Ti Ti Ge Ge Ge Ge Ti Ti Ge Ge", "substrate_atoms": 64, "positions_from_the_learned_potential_A": [[-8.2, -2.25, 6.99], [-6.15, -4.75, 6.78], [-6.15, -0.44, 7.1], [-4.1, -7.08, 7.16], [-6.15, -0.33, 9.69], [-4.09, -2.74, 9.96], [-4.1, -7.03, 9.84], [-6.14, -5.14, 10.01], [-8.2, -7.2, 12.8], [-6.15, -0.87, 12.95], [-6.15, -5.24, 12.95], [-4.1, -3.28, 13.1], [-6.15, -5.28, 15.79], [-4.1, -7.69, 15.94], [-4.1, -3.32, 15.94], [-6.15, -1.36, 16.08], [-8.2, -3.36, 18.78], [-6.15, -5.77, 18.92], [-6.15, -1.4, 18.92], [-4.1, -8.18, 19.07], [-6.15, -1.43, 21.76], [-4.1, -3.85, 21.91], [-4.1, -8.22, 21.91], [-6.15, -6.26, 22.05], [-8.21, -8.27, 24.76], [-6.11, -1.92, 24.97], [-6.12, -6.33, 24.91], [-4.12, -4.38, 25.13], [-6.13, -6.41, 27.66], [-4.12, -0.04, 28.01], [-8.22, -4.52, 27.83], [-6.2, -2.53, 28.18], [-4.1, -2.25, 6.99], [-10.25, -4.75, 6.78], [-2.05, -0.44, 7.1], [-8.2, -7.08, 7.16], [-2.05, -0.33, 9.69], [-8.19, -2.74, 9.96], [-8.2, -7.03, 9.84], [-10.24, -5.14, 10.01], [-4.1, -7.2, 12.8], [-2.05, -0.87, 12.95], [-10.25, -5.24, 12.95], [-8.2, -3.28, 13.1], [-10.25, -5.28, 15.79], [-8.2, -7.69, 15.94], [-8.2, -3.32, 15.94], [-2.05, -1.36, 16.08], [-4.1, -3.36, 18.78], [-10.25, -5.77, 18.92], [-2.05, -1.4, 18.92], [-8.2, -8.18, 19.07], [-2.05, -1.43, 21.76], [-8.2, -3.85, 21.91], [-8.2, -8.22, 21.91], [-10.25, -6.26, 22.05], [-4.1, -8.28, 24.75], [-2.1, -1.93, 24.83], [-10.3, -6.34, 24.92], [-8.19, -4.36, 25.17], [-10.3, -6.41, 27.66], [-0.1, -0.07, 27.9], [-4.11, -4.47, 28.03], [-2.05, -2.59, 27.83], [-5.08, -8.7, 41.22], [-9.06, -2.5, 40.64], [-3.18, -1.34, 40.13], [-6.62, -7.14, 39.29], [-0.84, -0.35, 38.77], [-4.15, -0.27, 37.99], [-2.53, -2.28, 37.59], [-5.79, -8.08, 36.58], [-8.19, -1.27, 36.27], [-3.3, -1.25, 35.32], [-1.56, -3.14, 35.0], [-0.73, -0.24, 33.99], [-7.3, -8.08, 33.61], [-2.44, -2.15, 32.81], [-4.83, -1.18, 32.28], [-8.3, -1.19, 31.5], [-2.4, -0.06, 30.93], [-2.25, -2.58, 30.24], [-5.08, -2.87, 41.22], [-4.96, -5.41, 40.64], [-7.28, -4.26, 40.13], [-6.62, -1.31, 39.29], [-4.94, -3.27, 38.77], [-8.25, -3.18, 37.99], [-6.63, -5.2, 37.59], [-5.79, -2.25, 36.58], [-4.09, -4.18, 36.27], [-7.4, -4.16, 35.33], [-5.66, -6.06, 35.01], [-4.82, -3.14, 33.96], [-7.3, -2.28, 33.55], [-6.52, -5.05, 32.88], [-8.94, -4.1, 32.22], [-4.15, -4.1, 31.42], [-6.38, -2.78, 30.59], [-6.4, -5.45, 30.44], [-9.18, -5.78, 41.22], [-9.06, -8.33, 40.64], [-11.38, -7.17, 40.13], [-2.52, -4.22, 39.29], [-9.04, -6.18, 38.77], [-4.15, -6.1, 37.99], [-10.73, -8.11, 37.59], [-9.89, -5.16, 36.58], [-8.19, -7.1, 36.27], [-11.49, -7.07, 35.32], [-5.66, -0.23, 35.01], [-8.93, -6.04, 33.98], [-3.21, -5.18, 33.54], [-10.63, -7.98, 32.87], [-4.86, -7.04, 32.27], [-8.28, -7.03, 31.49], [-10.58, -5.82, 30.85], [-10.49, -8.39, 30.45]], "relaxed_positions_A": [[-8.2, -2.25, 6.99], [-6.15, -4.75, 6.78], [-6.15, -0.44, 7.1], [-4.1, -7.08, 7.16], [-6.15, -0.33, 9.69], [-4.09, -2.74, 9.96], [-4.1, -7.03, 9.84], [-6.14, -5.14, 10.01], [-8.2, -7.2, 12.8], [-6.15, -0.87, 12.95], [-6.15, -5.24, 12.95], [-4.1, -3.28, 13.1], [-6.15, -5.28, 15.79], [-4.1, -7.69, 15.94], [-4.1, -3.32, 15.94], [-6.15, -1.36, 16.08], [-8.2, -3.36, 18.78], [-6.15, -5.77, 18.92], [-6.15, -1.4, 18.92], [-4.1, -8.18, 19.07], [-6.15, -1.43, 21.76], [-4.1, -3.85, 21.91], [-4.1, -8.22, 21.91], [-6.15, -6.26, 22.05], [-8.18, -8.27, 24.76], [-6.08, -1.91, 24.96], [-6.09, -6.31, 24.9], [-4.09, -4.36, 25.08], [-6.11, -6.41, 27.68], [-4.11, -0.02, 27.99], [-8.18, -4.52, 27.85], [-6.17, -2.52, 28.18], [-4.1, -2.25, 6.99], [-10.25, -4.75, 6.78], [-2.05, -0.44, 7.1], [-8.2, -7.08, 7.16], [-2.05, -0.33, 9.69], [-8.19, -2.74, 9.96], [-8.2, -7.03, 9.84], [-10.24, -5.14, 10.01], [-4.1, -7.2, 12.8], [-2.05, -0.87, 12.95], [-10.25, -5.24, 12.95], [-8.2, -3.28, 13.1], [-10.25, -5.28, 15.79], [-8.2, -7.69, 15.94], [-8.2, -3.32, 15.94], [-2.05, -1.36, 16.08], [-4.1, -3.36, 18.78], [-10.25, -5.77, 18.92], [-2.05, -1.4, 18.92], [-8.2, -8.18, 19.07], [-2.05, -1.43, 21.76], [-8.2, -3.85, 21.91], [-8.2, -8.22, 21.91], [-10.25, -6.26, 22.05], [-4.07, -8.27, 24.76], [-2.09, -1.92, 24.82], [-10.29, -6.3, 24.91], [-8.15, -4.36, 25.2], [-10.28, -6.42, 27.66], [-0.1, -0.08, 27.9], [-4.07, -4.48, 28.13], [-2.03, -2.59, 27.85], [-5.04, -8.7, 41.27], [-9.02, -2.5, 40.69], [-3.14, -1.35, 40.17], [-6.59, -7.14, 39.33], [-0.8, -0.36, 38.81], [-4.11, -0.27, 38.04], [-2.49, -2.28, 37.63], [-5.76, -8.08, 36.62], [-8.15, -1.27, 36.32], [-3.3, -1.25, 35.36], [-1.57, -3.14, 35.01], [-0.78, -0.25, 34.05], [-7.31, -8.07, 33.63], [-2.49, -2.15, 32.81], [-4.85, -1.18, 32.36], [-8.33, -1.18, 31.52], [-2.45, -0.06, 30.97], [-2.3, -2.57, 30.23], [-5.04, -2.87, 41.27], [-4.92, -5.42, 40.69], [-7.24, -4.26, 40.17], [-6.59, -1.31, 39.33], [-4.9, -3.27, 38.81], [-8.21, -3.19, 38.04], [-6.59, -5.2, 37.63], [-5.76, -2.25, 36.62], [-4.05, -4.19, 36.32], [-7.4, -4.15, 35.37], [-5.66, -6.06, 35.01], [-4.88, -3.16, 34.01], [-7.31, -2.27, 33.58], [-6.58, -5.04, 32.87], [-8.99, -4.09, 32.32], [-4.19, -4.09, 31.42], [-6.43, -2.74, 30.61], [-6.38, -5.49, 30.44], [-9.14, -5.79, 41.27], [-9.02, -8.33, 40.69], [-11.34, -7.18, 40.17], [-2.49, -4.23, 39.33], [-9.0, -6.19, 38.81], [-4.11, -6.1, 38.04], [-10.69, -8.11, 37.63], [-9.86, -5.17, 36.62], [-8.15, -7.1, 36.32], [-11.49, -7.07, 35.35], [-5.66, -0.23, 35.03], [-8.98, -6.07, 34.02], [-3.2, -5.15, 33.58], [-10.7, -8.01, 32.87], [-4.89, -7.02, 32.35], [-8.31, -7.02, 31.51], [-10.62, -5.83, 30.92], [-10.48, -8.4, 30.44]], "largest_force_eV_per_A": 0.027}, "notes_on_the_results": {"warnings": ["Spin–orbit coupling may close or invert TlBiS₂'s gap, so its edges may be out by a few tenths of an eV.", "The comparison with measurements had no search of the whole zone, and took every spin–orbit shift from r²SCAN, so it doesn't test how the edges of TlBiS₂ are found here."], "why_null": "Values of electron_barrier_eV, hole_barrier_eV and interface_dipole_eV that aren't known to be sound are left out."}, "run_times": ["structure search with the learned potential PET-MAD and D3 (118 atoms): 200 s on 16 vCPUs (AMD EPYC).", "r²SCAN+rVV10 potentials and edges of a bulk crystal in our DFT code (4 atoms): 7 s on 16 vCPUs (Intel Xeon).", "HSE06 band edges of a bulk crystal in our DFT code (4 atoms): 9 s on 16 vCPUs (Intel Xeon).", "r²SCAN+rVV10 relaxation of a slab in our DFT code, 3 runs (54 to 118 atoms): 36 to 241 s each on 16 vCPUs (AMD EPYC).", "r²SCAN+rVV10 single point of a slab in our DFT code, 3 runs (54 to 118 atoms): 48 to 250 s each on 16 vCPUs (AMD EPYC, Intel Xeon).", "HSE06 band edges of TlBiS₂, at listed points and over the zone, in our DFT code (4 atoms): 13 s on 16 vCPUs (AMD EPYC).", "HSE06 band edges of TlBiS₂ over the zone, without and with spin–orbit coupling, each started from r²SCAN, in our DFT code (4 atoms): 46 s on 16 vCPUs (Intel Xeon)."]}